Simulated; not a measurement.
{"formula": "Ti6MnP2", "space_group": "P-62m", "property": "magnetocrystalline anisotropy and orbital moments", "method": {"name": "r²SCAN with spin–orbit coupling, in the projected form, by second variation, summed by tetrahedra", "program": "dft", "known_error": "On 20 ferromagnetic metals in our tests, given their measured structures and orders, it had the measured easy direction for 16 and the anisotropy constant within a factor of two for 10, but another order can reverse its sign. r²SCAN has no unique form for spins that can tilt. On 60 random magnets with small cells, in the DFT code but with smearing, older PAW data and coarser k-meshes, the spin–orbit part in its multicollinear form, which we trust less, differed from the projected form's by a median of 21%, and had the other sign for 6. In the projected form, second variation came within 10% of self-consistent runs for 56 of the 58 of those that had both."}, "notes": ["The anisotropy field is 2K/M, the magnetic hardness is √(K/μ₀M²), and the bound on the energy product is for a coercivity as large as that field.", "The anisotropy is for 0 K, and includes the dipolar energy. We haven't tested the orbital moments against measurements.", "An element's sites are numbered as they come in the structure.", "The remaining notes are on the crystal's structure and ground state.", "r²SCAN can give a metal moments that are too large, or that the real one lacks, and can choose the wrong order."], "structure": {"cell": {"a": 6.766, "c": 3.397}, "sites": [["Ti", "3f", 0.4173, 0, 0], ["Ti", "3g", 0.7464, 0, 0.5], ["Mn", "1a", 0, 0, 0], ["P", "2d", "1/3", "2/3", 0.5]], "relaxed_in": "r²SCAN", "starting_structure": "a guess, made by putting other elements into a structure that a learned potential had relaxed, and scaling its cell"}, "values": {"anisotropy_constant_MJ_per_m3": 0.081, "anisotropy_energy_meV_per_magnetic_atom": 0.068, "easy_axis": "c", "direction_is_clear_of_the_k_point_error": true, "anisotropy_field_T": 0.71, "magnetic_hardness_parameter": 1.12, "bound_on_the_energy_product_kJ_per_m3": 16, "spin_magnetisation_T": 0.29, "orbital_moments_μB": {"spins along c": {"Ti1": -0.003, "Ti2": -0.005, "Mn": 0.005}, "spins along a": {"Ti1": -0.006, "Ti2": -0.004, "Mn": 0.002}}}, "ground_state": {"method": "r²SCAN", "program": "dft", "energy_above_hull_meV_per_atom": 84, "magnetic_order": "ferromagnetic"}, "notes_on_the_results": {"notes": ["Spin–orbit coupling is added to the collinear state by second variation. In r²SCAN the spin moments within atomic spheres are Ti1 0.24, Ti2 0.10, Mn 1.91 μB.", "The easy axis is c. Spins at right angles to it, along a, cost 0.068 meV per magnetic atom more, so K = 0.081 MJ/m³, to within about 0.013 from the k-points and how they are summed.", "In meV per magnetic atom, the energy along a less that along c is made of +0.054 from spin–orbit coupling in second variation with smearing, +0.003 from removing the smearing and +0.011 from the dipolar fields between the atoms (without a sample's shape). Half the change in each element's spin–orbit energy is Ti +0.039, Mn +0.012, P +0.002. That splits what two elements cause together equally between them, and would add up to the first part if second order were exact.", "Orbital moments are means over a site's atoms, projected on orthogonalised (Löwdin) atomic orbitals, in second variation, and positive where parallel to the atom's spin.", "The dipolar part is summed over the spin density of the run without spin–orbit coupling. It leaves out each atom's field on itself, taking an atom to be all the points that lie nearest to it. With touching spheres as the atoms, it would be +0.008 meV per magnetic atom, in place of +0.011.", "In its projected form, r²SCAN sees the spin density only along the direction that is being tested, so a tilt of the spins away from that direction has no exchange field.", "The finest k-mesh has 3,168 points. The directions' energies are summed on it by tetrahedra, which have no smearing but converge more slowly with the k-mesh. The density, the spin and orbital moments and the elements' shares have a Gaussian smearing of 0.1 eV. The PAW data and the cutoff, of 528 eV, are the defaults of the DFT code."]}, "run_times": {"this_property": ["r²SCAN single point (9 atoms, 396 k-points, spin-polarised): 54 s on 4 vCPUs (Intel Xeon).", "NumPy and SciPy, dipolar sum over the spin density: 10 s on 4 vCPUs (Intel Xeon).", "r²SCAN single point with force-theorem magnetic anisotropy, continued from the converged state (9 atoms, 396 k-points, 3,168-point k-mesh for the non-self-consistent bands, spin-polarised): 6.5 min on 4 vCPUs (Intel Xeon).", "Together these used 30 vCPU-minutes."]}}